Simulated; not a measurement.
{"material": "Ir2P", "structure_type": "space group Fm-3m", "space_group": "Fm-3m (225)", "method": "Plane-wave PAW DFT, on a perfect, fully ordered crystal. r²SCAN, PBEsol and RPBE each relaxed it at 0 K within its space group, and searched its primitive cell for a lower electronic or magnetic state. Each keeps its own lattice. The main method is r²SCAN, whose lattice and moments any further method takes, with no such search. Spin–orbit coupling is left out unless it's named. The values are thermal means at 295 K over the interpolated bands' Fermi surface, of both spins. ρλ is the resistivity times the mean free path if every state has the same path, and at equal specularity and reflection a lower one usually means that walls and grain boundaries cost less. Its mean is that of the mean conductivity. The ballistic conductance is per area of the named plane. Sheets are counted in the double-zone scheme where the space group sticks bands together. A separate HSE06 run did search for a lower state, and the doubts give its result. These values have no lab check of their own.", "conventional_cell_by_method": {"r²SCAN": {"a_A": 5.5482}, "PBEsol": {"a_A": 5.5332}, "RPBE": {"a_A": 5.6095}}, "primitive_cell_in_r²SCAN": {"vectors_A": [[0.0, 2.7741, 2.7741], [2.7741, 0.0, 2.7741], [2.7741, 2.7741, 0.0]], "fractional_sites": [["Ir", 0.25, 0.25, 0.25], ["Ir", 0.75, 0.75, 0.75], ["P", 0.0, 0.0, 0.0]]}, "doubts": ["Some of these results are doubtful; see the notes after them."], "by_method": {"r²SCAN": {"rho_lambda_1e-16_ohm_m2": 9.18, "ballistic_conductance_1e15_S_m2": {"(001)": 0.794, "(110)": 0.82, "(111)": 0.841, "mean over all planes": 0.817}, "area_of_both_spins_per_A2": 33.3, "mean_speed_1e5_m_s": 11.8, "states_per_eV_and_atom": 0.251}, "PBEsol": {"rho_lambda_1e-16_ohm_m2": 9.1, "ballistic_conductance_1e15_S_m2": {"(001)": 0.802, "(110)": 0.828, "(111)": 0.848, "mean over all planes": 0.824}, "area_of_both_spins_per_A2": 33.6, "mean_speed_1e5_m_s": 11.4, "states_per_eV_and_atom": 0.267}, "RPBE": {"rho_lambda_1e-16_ohm_m2": 9.4, "ballistic_conductance_1e15_S_m2": {"(001)": 0.778, "(110)": 0.801, "(111)": 0.821, "mean over all planes": 0.798}, "area_of_both_spins_per_A2": 32.5, "mean_speed_1e5_m_s": 10.9, "states_per_eV_and_atom": 0.277}, "r²SCAN with spin–orbit coupling": {"rho_lambda_1e-16_ohm_m2": 9.42, "ballistic_conductance_1e15_S_m2": {"(001)": 0.797, "(110)": 0.794, "(111)": 0.812, "mean over all planes": 0.796}, "area_of_both_spins_per_A2": 32.5, "mean_speed_1e5_m_s": 10.5, "states_per_eV_and_atom": 0.294}, "LAK": {"rho_lambda_1e-16_ohm_m2": 9.14, "ballistic_conductance_1e15_S_m2": {"(001)": 0.795, "(110)": 0.825, "(111)": 0.846, "mean over all planes": 0.82}, "area_of_both_spins_per_A2": 33.4, "mean_speed_1e5_m_s": 12.0, "states_per_eV_and_atom": 0.249}, "TASK": {"rho_lambda_1e-16_ohm_m2": 9.16, "ballistic_conductance_1e15_S_m2": {"(001)": 0.796, "(110)": 0.823, "(111)": 0.844, "mean over all planes": 0.819}, "area_of_both_spins_per_A2": 33.4, "mean_speed_1e5_m_s": 12.5, "states_per_eV_and_atom": 0.238}, "HSE06": {"rho_lambda_1e-16_ohm_m2": 9.32, "ballistic_conductance_1e15_S_m2": {"(001)": 0.782, "(110)": 0.808, "(111)": 0.827, "mean over all planes": 0.805}, "area_of_both_spins_per_A2": 32.8, "mean_speed_1e5_m_s": 13.4, "states_per_eV_and_atom": 0.217}}, "mean_rho_lambda": {"range_across_methods_as_percent_of_their_mean": 3.4, "over_copper's_in_the_same_functional": {"r²SCAN": 1.4, "PBEsol": 1.4, "RPBE": 1.36, "r²SCAN with spin–orbit coupling": 1.43, "LAK": 1.39, "TASK": 1.39, "HSE06": 1.42}}, "sheets_in_r²SCAN_at_0_K_with_at_least_1_percent_of_the_area": [{"copies": 1, "form": "closed, around holes", "percent_of_the_area": 56.0, "mean_speed_1e5_m_s": 11.8}, {"copies": 1, "form": "closed, around holes", "percent_of_the_area": 35.0, "mean_speed_1e5_m_s": 12.1}, {"copies": 1, "form": "closed, around holes", "percent_of_the_area": 9.0, "mean_speed_1e5_m_s": 10.6}], "percent_of_the_projected_states_within_0.1_eV_of_the_Fermi_level_in_r²SCAN": {"Ir s": 6, "Ir p": 8, "Ir d": 69, "P s": 3, "P p": 14, "P d": 1}, "notes_on_the_results": {"doubts": ["In RPBE the program warned that its phonons hadn't converged with their meshes.", "Its lattice has imaginary harmonic phonons at 295 K in RPBE, of up to 1.9i meV. Whether the real crystal keeps this structure wasn't calculated.", "In HSE06 the program warned of a possible lower state, with a gap or unpaired spins, though true metals can get that warning too. A search of the primitive cell found none."]}, "run_times": ["r²SCAN relaxation of the crystal, with a search for lower electronic states, in the DFT code (3 atoms): 28 s on 32 vCPUs (AMD EPYC).", "PBEsol relaxation of the crystal, with a search for lower electronic states, in the DFT code (3 atoms): 17 s on 32 vCPUs (Intel Xeon).", "RPBE relaxation of the crystal, with a search for lower electronic states, in the DFT code (3 atoms): 24 s on 32 vCPUs (Intel Xeon).", "r²SCAN Fermi surface, in the DFT code (3 atoms): 9 s on 16 vCPUs (Intel Xeon 6975P-C).", "PBEsol Fermi surface, in the DFT code (3 atoms): 6 s on 16 vCPUs (Intel Xeon 6975P-C).", "RPBE Fermi surface, in the DFT code (3 atoms): 5 s on 16 vCPUs (AMD EPYC).", "r²SCAN with spin–orbit coupling Fermi surface, in the DFT code (3 atoms): 11 s on 16 vCPUs (AMD EPYC 9R45).", "LAK Fermi surface, in the DFT code (3 atoms): 11 s on 16 vCPUs (AMD EPYC 9755).", "TASK Fermi surface, in the DFT code (3 atoms): 5 s on 16 vCPUs (AMD EPYC).", "HSE06 Fermi surface, in the DFT code (3 atoms): 22 s on 16 vCPUs (Intel Xeon).", "HSE06 Fermi surface after a search for lower electronic states, in the DFT code (3 atoms): 51 s on 16 vCPUs (Intel Xeon 6975P-C)."]}